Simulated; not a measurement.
{"material": "Cmcm InBr(010) on R-3m YOF(0001)", "family": "junctions of semiconductors and insulators", "design": {"substrate": "YOF", "film": "InBr", "fit": 1}, "method": "One abrupt interface between two stoichiometric slabs in vacuum, at 0 K, with the film strained to the substrate. Indices are on the axes of each space group's standard setting. Each crystal was relaxed beforehand in r²SCAN+rVV10 in VASP. The learned potential PET-MAD ranked its faces and endings, and with D3 chose the arrangement, and but for magnetic metals and some other magnets set the film's thinning and inner displacements and each slab's far face, which DFT holds as they are. r²SCAN+rVV10 in our DFT code (PAW, 480 eV, dipole correction) relaxed up to 6 Å on each side of the interface, and the same atoms of each slab alone, for up to three pairs of endings. The values are those of the pair with the highest work of separation less the cost of its two cuts, which is the potential's less what the bare slabs gain in DFT. Band edges are those of the unstrained bulk crystals in HSE06, plus any spin–orbit shift from r²SCAN in VASP, lined up by the atoms' potentials in each slab's middle, and followed to the interface along any field there.", "check_against_measurements": {"summary": "The valence offsets were compared with published measurements on 103 pairs, whatever face was measured, and the conduction offsets on 40, many of them derived from measured gaps. They were 0.91 and 0.93 eV off (root mean square). Half of the valence offsets were within 0.38 eV, but 19 missed by over 1 eV, and the worst by 3.9 eV. Sorted afterwards, those with a face that is said to be made neutral by a partly filled plane, or with a warning of a field, did no better than predicting no change, and those with a gap of over 6 eV were about 1.2 eV off. The work and the dipole are unchecked. About a fifth of the library was added after this comparison: most of its magnets, ordered alloys and semimetals, every crystal of over 24 atoms, and those with Pr, Nd or a noble gas.", "properties": {"valence offset": {"bar": "missed, with a mean error in a change of 0.92 eV, against a bar of 0.35 and 1.76 for predicting no change", "least_change_taken_as_resolved": "0.95 eV"}, "conduction offset": {"bar": "missed, with a mean error in a change of 0.70 eV, against a bar of 0.35 and 1.42 for predicting no change", "least_change_taken_as_resolved": "0.95 eV"}}}, "known_limit": "Our DFT code often warns that a k-mesh, which is shifted off Γ, lacks the crystal's symmetry. For 107 bulk crystals with that warning, the HSE06 gaps were within 0.1 eV of VASP's. Its effect on the slabs is untested.", "warnings": ["Nothing tests how far the two crystals would react in time, or whether this interface could be grown. Other faces, endings or oxygen contents can give very different values."], "substrate": {"formula": "YOF", "space_group": "R-3m", "lattice_lengths_A": [3.786, 3.786, 18.832], "face": "(0001)", "cells_in_the_ending": 1, "outer_planes_before_relaxing": "F, Y at 1.0 Å, O at 1.6 Å", "on_the_relaxed_bare_face": "each element's outermost atom lies at a depth of 0.0 Å for F, 1.1 Å for Y and 1.6 Å for O", "hse06_gap_eV": 6.66, "r2scan_rvv10_gap_without_spin_orbit_coupling_eV": 5.47, "spin_orbit_coupling_included": true, "bare_ionisation_energy_eV": 7.53, "bare_electron_affinity_eV": 0.87}, "film": {"formula": "InBr", "space_group": "Cmcm", "lattice_lengths_A": [4.499, 12.216, 4.54], "face": "(010)", "cells_in_the_ending": 1, "outer_planes_before_relaxing": "In, Br at 0.6 Å, Br at 3.0 Å", "on_the_relaxed_bare_face": "each element's outermost atom lies at a depth of 0.0 Å for In and 0.6 Å for Br", "note": "The lattice lengths are the unstrained crystal's, and the bare levels the strained film's.", "hse06_gap_eV": 1.31, "r2scan_rvv10_gap_without_spin_orbit_coupling_eV": 1.1, "spin_orbit_coupling_included": true, "bare_ionisation_energy_eV": 4.53, "bare_electron_affinity_eV": 3.22}, "fit": "3 cells of InBr(010) on 5 of YOF(0001), with [10-1] along [10-10], in 62.1 Å² and 138 atoms; the film is strained by +2.6% and −1.3% in the plane and −0.4% along its normal", "values": {"valence_offset_eV": 2.96, "conduction_offset_eV": -2.39, "work_of_separation_J_per_m2": 0.28, "shortest_distance_across_A": 3.05, "interface_dipole_eV": -0.05, "alignment": "straddling (type I), with the lower conduction edge in InBr and the higher valence edge in InBr"}, "standard_errors": {}, "definitions": {"valence_offset_eV": "The film's valence edge less the substrate's.", "conduction_offset_eV": "The film's conduction edge less the substrate's.", "work_of_separation_J_per_m2": "The energy to part the interface into two relaxed slabs, with the film still strained.", "shortest_distance_across_A": "The shortest distance between an atom of the substrate and one of the film.", "interface_dipole_eV": "How far joining raises the film's levels against the substrate's, from where a common vacuum level puts them."}, "search": ["the learned potential PET-MAD, with D3's dispersion, relaxed 32 placings, and has a work of separation of 0.34 J/m² for this one", "YOF ends, before relaxing and in one cell of its face, in F, Y at 1.0 Å, O at 1.6 Å", "InBr ends, before relaxing and in one cell of its face, in In, Br at 0.6 Å, Br at 3.0 Å"], "other_endings": [], "bonding": "shortest distance across 3.05 Å (In–F, the film's atom first); contacts within 1.17 times their covalent radii and 0.7 Å of both atoms' shortest: In–Y 1.6 per nm² at 3.64 Å", "structure": {"cell_A": [[0.0, 6.558, 0.0], [-9.465, -3.279, 0.0], [0.0, 0.0, 56.0]], "symbols": "F Y O O Y F F Y O O Y F F Y O O Y F F Y O O Y F F Y O O Y F F Y O O Y F F Y O O Y F F Y O O Y F F Y O O Y F F Y O O Y F F Y O O Y F F Y O O Y F F Y O O Y F F Y O O Y F F Y O O Y F In Br Br In In Br Br In In Br Br In In Br Br In In Br Br In In Br Br In In Br Br In In Br Br In In Br Br In In Br Br In In Br Br In In Br Br In", "substrate_atoms": 90, "positions_from_the_learned_potential_A": [[-5.68, 1.1, 7.06], [-7.57, 2.19, 8.13], [-7.57, 0.0, 8.7], [-7.57, 2.19, 10.38], [-0.0, 0.0, 10.94], [-5.68, 1.09, 12.0], [-5.68, 3.28, 13.36], [-5.68, 1.09, 14.41], [-7.57, 2.19, 14.96], [-5.68, 1.09, 16.68], [-7.57, 2.19, 17.24], [-7.57, 0.0, 18.28], [-7.58, 2.19, 19.68], [-0.01, 0.0, 20.7], [-5.68, 1.1, 21.27], [-5.68, 3.28, 22.96], [-5.68, 1.1, 23.51], [-7.57, 2.2, 24.62], [-1.89, 1.1, 7.06], [-3.79, 2.19, 8.13], [-3.78, 0.0, 8.7], [-3.79, 2.19, 10.38], [-5.68, 3.28, 10.94], [-1.89, 1.09, 12.0], [-1.89, 3.28, 13.36], [-1.89, 1.09, 14.41], [-3.79, 2.19, 14.96], [-1.89, 1.09, 16.68], [-3.79, 2.19, 17.24], [-3.79, 0.0, 18.28], [-3.79, 2.19, 19.68], [-5.68, 3.28, 20.69], [-1.9, 1.1, 21.28], [-1.9, 3.28, 22.98], [-1.9, 1.09, 23.52], [-3.8, 2.19, 24.62], [-3.78, 4.38, 7.06], [-5.68, -1.09, 8.13], [-5.68, 3.28, 8.7], [-5.68, -1.09, 10.38], [-7.57, 0.0, 10.94], [-3.79, 4.37, 12.0], [-3.79, -0.0, 13.36], [-3.79, 4.37, 14.41], [-5.68, -1.09, 14.96], [-3.79, 4.37, 16.68], [-5.68, -1.09, 17.24], [-5.68, 3.28, 18.28], [-5.68, -1.09, 19.68], [-7.58, 0.0, 20.7], [-3.79, 4.37, 21.27], [-3.79, -0.0, 22.97], [-3.8, 4.37, 23.51], [-5.68, -1.09, 24.61], [-7.57, -2.18, 7.06], [-9.46, -1.09, 8.13], [-9.46, 3.28, 8.7], [-9.46, -1.09, 10.38], [-1.89, 3.28, 10.94], [-7.57, -2.19, 12.0], [-7.57, -0.0, 13.36], [-7.57, -2.19, 14.41], [-9.47, -1.09, 14.96], [-7.57, -2.19, 16.68], [-9.47, -1.09, 17.24], [-9.47, -3.28, 18.28], [-0.0, 2.19, 19.68], [-1.89, 3.28, 20.7], [-7.58, -2.18, 21.27], [-7.58, -0.0, 22.97], [-7.57, -2.19, 23.51], [-0.03, 2.18, 24.63], [-9.46, 1.1, 7.06], [-1.89, 5.46, 8.13], [-1.89, 3.28, 8.7], [-1.89, 5.47, 10.38], [-3.79, 0.0, 10.94], [-9.47, 1.09, 12.0], [-0.0, 6.56, 13.36], [-9.47, 1.09, 14.41], [-1.89, 5.46, 14.96], [-0.0, 4.37, 16.68], [-1.89, 5.46, 17.24], [-1.89, 3.28, 18.28], [-1.89, 5.47, 19.68], [-3.79, 0.0, 20.7], [-0.0, 4.38, 21.28], [-0.0, 0.0, 22.98], [-9.46, 1.09, 23.53], [-1.88, 5.47, 24.63], [-1.02, 5.64, 48.94], [-1.02, 2.36, 48.36], [-7.33, -0.91, 45.95], [-1.02, 2.36, 45.38], [-8.92, 0.73, 42.82], [-8.91, -2.56, 42.24], [-8.91, 0.72, 39.84], [-8.91, -2.56, 39.26], [-1.03, 5.65, 36.74], [-1.02, 2.36, 36.15], [-7.33, -0.91, 33.76], [-1.03, 2.36, 33.18], [-8.92, 0.71, 30.56], [-8.93, -2.67, 30.14], [-8.93, 0.56, 27.62], [-8.89, -2.64, 27.07], [-7.33, -0.92, 48.94], [-7.33, 2.36, 48.36], [-4.17, 2.37, 45.95], [-7.33, 2.36, 45.38], [-5.76, 4.01, 42.82], [-5.76, 0.72, 42.24], [-5.75, 4.0, 39.84], [-5.76, 0.72, 39.26], [-7.34, -0.91, 36.74], [-7.33, 2.36, 36.15], [-4.18, 2.36, 33.76], [-7.34, 2.36, 33.18], [-5.76, 4.0, 30.61], [-5.75, 0.86, 30.1], [-5.76, 4.19, 27.72], [-5.75, 0.71, 27.09], [-4.18, 2.36, 48.94], [-4.17, -0.91, 48.36], [-1.02, 5.65, 45.95], [-4.18, -0.92, 45.38], [-2.61, 0.73, 42.82], [-2.6, 4.0, 42.24], [-2.6, 0.72, 39.84], [-2.6, 4.0, 39.26], [-4.18, 2.37, 36.74], [-4.18, -0.92, 36.15], [-1.02, 5.64, 33.76], [-4.18, -0.92, 33.18], [-2.58, 0.69, 30.56], [-2.61, 3.96, 30.14], [-2.57, 0.63, 27.62], [-2.61, 3.94, 27.07]], "relaxed_positions_A": [[-5.68, 1.1, 7.06], [-7.57, 2.19, 8.13], [-7.57, 0.0, 8.7], [-7.57, 2.19, 10.38], [-0.0, 0.0, 10.94], [-5.68, 1.09, 12.0], [-5.68, 3.28, 13.36], [-5.68, 1.09, 14.41], [-7.57, 2.19, 14.96], [-5.68, 1.09, 16.68], [-7.57, 2.19, 17.24], [-7.57, 0.0, 18.28], [-7.57, 2.19, 19.65], [-0.0, 0.0, 20.7], [-5.68, 1.09, 21.25], [-5.68, 3.28, 22.93], [-5.68, 1.1, 23.5], [-7.57, 2.19, 24.56], [-1.89, 1.1, 7.06], [-3.79, 2.19, 8.13], [-3.78, 0.0, 8.7], [-3.79, 2.19, 10.38], [-5.68, 3.28, 10.94], [-1.89, 1.09, 12.0], [-1.89, 3.28, 13.36], [-1.89, 1.09, 14.41], [-3.79, 2.19, 14.96], [-1.89, 1.09, 16.68], [-3.79, 2.19, 17.24], [-3.79, 0.0, 18.28], [-3.78, 2.19, 19.65], [-5.68, 3.28, 20.69], [-1.89, 1.1, 21.26], [-1.9, 3.29, 22.95], [-1.9, 1.1, 23.51], [-3.79, 2.19, 24.55], [-3.78, 4.38, 7.06], [-5.68, -1.09, 8.13], [-5.68, 3.28, 8.7], [-5.68, -1.09, 10.38], [-7.57, 0.0, 10.94], [-3.79, 4.37, 12.0], [-3.79, 0.0, 13.36], [-3.79, 4.37, 14.41], [-5.68, -1.09, 14.96], [-3.79, 4.37, 16.68], [-5.68, -1.09, 17.24], [-5.68, 3.28, 18.28], [-5.68, -1.09, 19.64], [-7.57, 0.0, 20.69], [-3.79, 4.37, 21.25], [-3.79, -0.0, 22.94], [-3.79, 4.37, 23.5], [-5.68, -1.11, 24.55], [-7.57, -2.18, 7.06], [-9.46, -1.09, 8.13], [-9.46, 3.28, 8.7], [-9.46, -1.09, 10.38], [-1.89, 3.28, 10.94], [-7.57, -2.19, 12.0], [-7.57, 0.0, 13.36], [-7.57, -2.19, 14.41], [-9.47, -1.09, 14.96], [-7.57, -2.19, 16.68], [-9.47, -1.09, 17.24], [-9.47, -3.28, 18.28], [-0.0, 2.19, 19.65], [-1.89, 3.28, 20.7], [-7.57, -2.18, 21.25], [-7.57, 0.0, 22.95], [-7.57, -2.19, 23.5], [-0.02, 2.2, 24.57], [-9.46, 1.1, 7.06], [-1.89, 5.46, 8.13], [-1.89, 3.28, 8.7], [-1.89, 5.47, 10.38], [-3.79, 0.0, 10.94], [-9.47, 1.09, 12.0], [0.0, 6.56, 13.36], [-9.47, 1.09, 14.41], [-1.89, 5.46, 14.96], [0.0, 4.37, 16.68], [-1.89, 5.46, 17.24], [-1.89, 3.28, 18.28], [-1.89, 5.47, 19.65], [-3.79, 0.0, 20.69], [0.0, 4.38, 21.26], [0.0, 0.01, 22.95], [-9.46, 1.1, 23.52], [-1.87, 5.48, 24.57], [-1.02, 5.62, 48.89], [-1.02, 2.34, 48.31], [-7.33, -0.93, 45.9], [-1.02, 2.34, 45.34], [-8.92, 0.71, 42.78], [-8.91, -2.58, 42.19], [-8.91, 0.7, 39.79], [-8.91, -2.58, 39.22], [-1.03, 5.63, 36.69], [-1.02, 2.34, 36.11], [-7.33, -0.94, 33.71], [-1.03, 2.34, 33.13], [-8.91, 0.67, 30.6], [-8.92, -2.66, 30.07], [-8.92, 0.57, 27.6], [-8.91, -2.68, 27.1], [-7.33, -0.94, 48.89], [-7.33, 2.34, 48.31], [-4.17, 2.35, 45.9], [-7.33, 2.34, 45.34], [-5.76, 3.99, 42.78], [-5.76, 0.7, 42.19], [-5.75, 3.98, 39.79], [-5.76, 0.7, 39.22], [-7.34, -0.93, 36.69], [-7.33, 2.34, 36.11], [-4.18, 2.34, 33.71], [-7.34, 2.34, 33.13], [-5.76, 4.0, 30.64], [-5.74, 0.81, 30.04], [-5.76, 4.16, 27.7], [-5.75, 0.69, 27.12], [-4.18, 2.34, 48.89], [-4.17, -0.94, 48.31], [-1.02, 5.63, 45.9], [-4.18, -0.94, 45.34], [-2.61, 0.71, 42.78], [-2.6, 3.98, 42.19], [-2.6, 0.7, 39.79], [-2.6, 3.98, 39.22], [-4.18, 2.35, 36.69], [-4.18, -0.94, 36.11], [-1.02, 5.62, 33.71], [-4.18, -0.94, 33.13], [-2.58, 0.68, 30.61], [-2.59, 3.93, 30.07], [-2.57, 0.61, 27.61], [-2.6, 3.89, 27.11]], "largest_force_eV_per_A": 0.009}, "run_times": ["structure search with the learned potential PET-MAD and D3 (138 atoms): 192 s on 16 vCPUs (AMD EPYC).", "r²SCAN+rVV10 potentials and edges of a bulk crystal in our DFT code, 2 runs (4 to 6 atoms): 7 to 11 s each on 16 vCPUs (AMD EPYC).", "HSE06 band edges of a bulk crystal in our DFT code, 2 runs (4 to 6 atoms): 8 to 9 s each on 16 vCPUs (AMD EPYC).", "r²SCAN+rVV10 relaxation of a slab in our DFT code, 3 runs (48 to 138 atoms): 60 to 453 s each on 16 vCPUs (Intel Xeon).", "r²SCAN+rVV10 single point of a slab in our DFT code, 3 runs (48 to 138 atoms): 17 to 395 s each on 16 vCPUs (AMD EPYC, Intel Xeon)."]}